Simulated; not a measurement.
{"material": "Cmcm Sr₂Ta₂O₇(010) on Fm-3m Mg₂Ge(110)", "family": "junctions of semiconductors and insulators", "design": {"substrate": "Mg2Ge", "film": "Sr2Ta2O7", "fit": 1}, "method": "One abrupt interface between two stoichiometric slabs in vacuum, at 0 K, with the film strained to the substrate. Indices are on the axes of each space group's standard setting. Each crystal was relaxed beforehand in r²SCAN+rVV10 in VASP. The learned potential PET-MAD ranked its faces and endings, and with D3 chose the arrangement, and but for magnetic metals and some other magnets set the film's thinning and inner displacements and each slab's far face, which DFT holds as they are. r²SCAN+rVV10 in our DFT code (PAW, 480 eV, dipole correction) relaxed up to 6 Å on each side of the interface, and the same atoms of each slab alone, for up to three pairs of endings. The values are those of the pair with the highest work of separation less the cost of its two cuts, which is the potential's less what the bare slabs gain in DFT. Band edges are those of the unstrained bulk crystals in HSE06, plus any spin–orbit shift from r²SCAN in VASP, lined up by the atoms' potentials in each slab's middle, and followed to the interface along any field there.", "check_against_measurements": {"summary": "The valence offsets were compared with published measurements on 103 pairs, whatever face was measured, and the conduction offsets on 40, many of them derived from measured gaps. They were 0.91 and 0.93 eV off (root mean square). Half of the valence offsets were within 0.38 eV, but 19 missed by over 1 eV, and the worst by 3.9 eV. Sorted afterwards, those with a face that is said to be made neutral by a partly filled plane, or with a warning of a field, did no better than predicting no change, and those with a gap of over 6 eV were about 1.2 eV off. The work and the dipole are unchecked. About a fifth of the library was added after this comparison: most of its magnets, ordered alloys and semimetals, every crystal of over 24 atoms, and those with Pr, Nd or a noble gas.", "properties": {"valence offset": {"bar": "missed, with a mean error in a change of 0.92 eV, against a bar of 0.35 and 1.76 for predicting no change", "least_change_taken_as_resolved": "0.95 eV"}, "conduction offset": {"bar": "missed, with a mean error in a change of 0.70 eV, against a bar of 0.35 and 1.42 for predicting no change", "least_change_taken_as_resolved": "0.95 eV"}}}, "known_limit": "Our DFT code often warns that a k-mesh, which is shifted off Γ, lacks the crystal's symmetry. For 107 bulk crystals with that warning, the HSE06 gaps were within 0.1 eV of VASP's. Its effect on the slabs is untested.", "warnings": ["Nothing tests how far the two crystals would react in time, or whether this interface could be grown. Other faces, endings or oxygen contents can give very different values."], "caution": "Some of these results are doubtful; see the notes after them.", "substrate": {"formula": "Mg2Ge", "space_group": "Fm-3m", "lattice_lengths_A": [6.343, 6.343, 6.343], "face": "(110)", "cells_in_the_ending": 1, "outer_planes_before_relaxing": "Mg₂Ge, Mg₂Ge at 2.2 Å", "on_the_relaxed_bare_face": "each element's outermost atom lies at a depth of 0.0 Å for Ge and 0.1 Å for Mg", "hse06_gap_eV": 0.42, "r2scan_rvv10_gap_without_spin_orbit_coupling_eV": 0.39, "spin_orbit_coupling_included": true, "bare_ionisation_energy_eV": 4.12, "bare_electron_affinity_eV": 3.7}, "film": {"formula": "Sr2Ta2O7", "space_group": "Cmcm", "lattice_lengths_A": [3.955, 27.185, 5.689], "face": "(010)", "cells_in_the_ending": 1, "outer_planes_before_relaxing": "SrO₂, TaO at 1.6 Å", "on_the_relaxed_bare_face": "each element's outermost atom lies at a depth of 0.0 Å for Sr, 0.1 Å for O and 1.4 Å for Ta", "note": "The lattice lengths are the unstrained crystal's, and the bare levels the strained film's.", "hse06_gap_eV": 4.36, "r2scan_rvv10_gap_without_spin_orbit_coupling_eV": 3.43, "spin_orbit_coupling_included": true, "bare_ionisation_energy_eV": 6.55, "bare_electron_affinity_eV": 2.19}, "fit": "4 cells of Sr₂Ta₂O₇(010) on 3 of Mg₂Ge(110), with [100] along [1-1-2], in 85.3 Å² and 266 atoms; the film is strained by −1.8% and −3.5% in the plane and +2.3% along its normal", "values": {"valence_offset_eV": -4.17, "conduction_offset_eV": -0.23, "work_of_separation_J_per_m2": 0.67, "shortest_distance_across_A": 2.04, "interface_dipole_eV": -1.75, "alignment": "staggered (type II), with the lower conduction edge in Sr₂Ta₂O₇ and the higher valence edge in Mg₂Ge"}, "standard_errors": {"valence_offset_eV": 0.2, "conduction_offset_eV": 0.2, "interface_dipole_eV": 0.2}, "definitions": {"valence_offset_eV": "The film's valence edge less the substrate's.", "conduction_offset_eV": "The film's conduction edge less the substrate's.", "work_of_separation_J_per_m2": "The energy to part the interface into two relaxed slabs, with the film still strained.", "shortest_distance_across_A": "The shortest distance between an atom of the substrate and one of the film.", "interface_dipole_eV": "How far joining raises the film's levels against the substrate's, from where a common vacuum level puts them.", "standard_errors": "Rough allowances for tied endings, a field in a slab, charge in r²SCAN's bands or a semimetal's gap on the k-mesh. They aren't statistical, and leave out the method's own error."}, "search": ["the learned potential PET-MAD, with D3's dispersion, relaxed 32 placings, and has a work of separation of 0.80 J/m² for this one", "Mg₂Ge ends, before relaxing and in one cell of its face, in Mg₂Ge, Mg₂Ge at 2.2 Å", "Sr₂Ta₂O₇ ends, before relaxing and in one cell of its face, in SrO₂, TaO at 1.6 Å"], "other_endings": [], "bonding": "shortest distance across 2.04 Å (O–Mg, the film's atom first); contacts within 1.17 times their covalent radii and 0.7 Å of both atoms' shortest: O–Mg 4.7 per nm² at 2.04–2.24 Å, Sr–Ge 5.9 per nm² at 3.03–3.64 Å, Sr–Mg 2.3 per nm² at 3.64 Å", "structure": {"cell_A": [[4.485, 6.342, 0.0], [-8.97, 6.342, 0.0], [0.0, 0.0, 61.44]], "symbols": "Mg Mg Ge Mg Mg Ge Mg Mg Ge Mg Mg Ge Mg Mg Ge Mg Mg Ge Mg Mg Ge Mg Mg Ge Mg Mg Ge Mg Mg Ge Mg Mg Ge Mg Mg Ge Mg Mg Ge Mg Mg Ge Mg Mg Ge Mg Mg Ge Mg Mg Ge Mg Mg Ge Mg Mg Ge Mg Mg Ge Mg Mg Ge Mg Mg Ge Mg Mg Ge Mg Mg Ge Mg Mg Ge Mg Mg Ge Mg Mg Ge Mg Mg Ge Mg Mg Ge Mg Mg Ge Sr O O Ta O O O Ta Sr O O O O Sr Ta O O O Ta O O Sr Sr O O Ta O O O Ta Sr O O O O Sr Ta O O O Ta O O Sr Sr O O Ta O O O Ta Sr O O O O Sr Ta O O O Ta O O Sr Sr O O Ta O O O Ta Sr O O O O Sr Ta O O O Ta O O Sr Sr O O Ta O O O Ta Sr O O O O Sr Ta O O O Ta O O Sr Sr O O Ta O O O Ta Sr O O O O Sr Ta O O O Ta O O Sr Sr O O Ta O O O Ta Sr O O O O Sr Ta O O O Ta O O Sr Sr O O Ta O O O Ta Sr O O O O Sr Ta O O O Ta O O Sr", "substrate_atoms": 90, "positions_from_the_learned_potential_A": [[-4.48, 10.97, 6.84], [-4.48, 8.06, 6.84], [-2.24, 9.51, 6.75], [-2.24, 7.95, 8.99], [-2.24, 11.07, 8.99], [-4.48, 6.34, 8.96], [-4.48, 11.1, 11.26], [-4.48, 7.93, 11.26], [-2.24, 9.51, 11.26], [-2.24, 7.93, 13.5], [-6.73, 4.76, 13.5], [-4.48, 6.34, 13.5], [-4.48, 11.1, 15.74], [-4.48, 7.93, 15.74], [-2.24, 9.51, 15.74], [-2.24, 7.93, 17.99], [-2.24, 11.1, 17.99], [-4.48, 6.34, 17.99], [-4.48, 11.1, 20.23], [-4.48, 7.93, 20.23], [-2.24, 9.51, 20.23], [-2.29, 7.91, 22.46], [-2.27, 11.11, 22.5], [-4.5, 6.33, 22.42], [-4.64, 11.1, 24.73], [-4.57, 7.83, 24.79], [-2.32, 9.47, 24.7], [-2.51, 8.0, 27.08], [-6.76, 5.04, 26.45], [-4.38, 6.15, 26.87], [0.0, 4.63, 6.84], [0.0, 1.71, 6.84], [-6.73, 9.51, 6.75], [-6.73, 7.95, 8.99], [2.24, 4.73, 8.99], [0.0, 0.0, 8.96], [-0.0, 4.76, 11.26], [0.0, 1.59, 11.26], [2.24, 3.17, 11.26], [-6.73, 7.93, 13.5], [2.24, 4.76, 13.5], [0.0, 0.0, 13.5], [-0.0, 4.76, 15.74], [0.0, 1.59, 15.74], [2.24, 3.17, 15.74], [-6.73, 7.93, 17.99], [2.24, 4.76, 17.99], [0.0, 0.0, 17.99], [-0.0, 4.76, 20.23], [0.0, 1.59, 20.23], [2.24, 3.17, 20.23], [-6.72, 7.94, 22.51], [2.23, 4.74, 22.51], [-4.49, 12.68, 22.43], [0.08, 4.85, 24.79], [0.15, 1.58, 24.73], [-6.73, 9.51, 24.94], [-6.62, 7.67, 27.53], [2.12, 5.0, 27.52], [-4.49, 12.68, 26.86], [-4.48, 4.63, 6.84], [0.0, 8.06, 6.84], [-2.24, 3.17, 6.75], [-2.24, 1.61, 8.99], [-2.24, 4.73, 8.99], [0.0, 6.34, 8.96], [-4.48, 4.76, 11.26], [-0.0, 7.93, 11.26], [-2.24, 3.17, 11.26], [2.24, 7.93, 13.5], [-2.24, 4.76, 13.5], [0.0, 6.34, 13.5], [-4.48, 4.76, 15.74], [-0.0, 7.93, 15.74], [-2.24, 3.17, 15.74], [2.24, 7.93, 17.99], [-2.24, 4.76, 17.99], [0.0, 6.34, 17.99], [-4.48, 4.76, 20.23], [-0.0, 7.93, 20.23], [-2.24, 3.17, 20.23], [-2.22, 1.57, 22.5], [-2.2, 4.77, 22.46], [0.01, 6.35, 22.42], [-4.36, 4.74, 24.65], [-0.13, 7.94, 24.65], [-2.17, 3.2, 24.7], [2.27, 7.63, 26.45], [-1.98, 4.67, 27.07], [-0.1, 6.53, 26.87], [-5.59, 6.32, 54.15], [-5.56, 8.67, 54.67], [1.11, 3.96, 54.69], [-6.72, 9.49, 53.53], [-7.85, 7.92, 53.16], [-5.65, 8.74, 51.78], [1.14, 3.93, 51.8], [-4.49, 7.92, 50.53], [-7.85, 7.92, 50.52], [-5.61, 6.33, 50.3], [-5.61, 8.71, 49.03], [1.12, 3.95, 49.02], [-5.61, 11.09, 47.74], [-3.36, 9.5, 47.54], [-6.73, 9.5, 47.5], [-5.55, 8.69, 46.27], [-3.41, 7.14, 46.27], [-3.37, 9.5, 44.89], [-4.49, 7.91, 44.59], [-5.57, 8.67, 43.28], [-3.4, 7.16, 43.29], [-5.6, 11.09, 43.03], [-4.48, 7.92, 41.1], [-6.76, 7.16, 40.85], [0.04, 2.33, 40.86], [-7.85, 7.92, 39.54], [-6.73, 9.5, 39.25], [-4.53, 10.31, 37.88], [2.29, 5.51, 37.87], [-5.61, 6.33, 36.64], [-6.73, 9.5, 36.6], [-4.49, 7.92, 36.4], [-6.73, 7.12, 35.12], [-0.0, 2.36, 35.12], [-6.73, 9.5, 33.87], [-4.47, 7.89, 33.69], [1.11, 1.6, 33.64], [-6.66, 7.28, 32.3], [-4.7, 5.59, 32.53], [-4.21, 7.74, 30.97], [-5.57, 6.27, 30.76], [-4.72, 10.19, 29.65], [-2.39, 8.82, 29.05], [-6.73, 9.5, 30.78], [-1.1, 3.14, 54.15], [-1.08, 5.5, 54.67], [-3.38, 7.13, 54.69], [-2.23, 6.32, 53.53], [-3.36, 4.74, 53.16], [-1.16, 5.57, 51.78], [-3.34, 7.11, 51.8], [-0.0, 4.75, 50.53], [-3.36, 4.75, 50.52], [-1.12, 3.16, 50.3], [-1.12, 5.54, 49.03], [-3.36, 7.12, 49.02], [-1.12, 7.92, 47.74], [1.12, 6.33, 47.54], [-2.24, 6.33, 47.5], [-1.07, 5.51, 46.27], [1.07, 3.97, 46.27], [1.12, 6.33, 44.89], [-0.0, 4.74, 44.59], [-1.08, 5.5, 43.28], [1.09, 3.99, 43.29], [-1.12, 7.91, 43.03], [0.0, 4.74, 41.1], [-2.28, 3.99, 40.85], [-4.45, 5.5, 40.86], [-3.36, 4.75, 39.54], [-2.24, 6.33, 39.25], [-0.05, 7.14, 37.88], [-2.19, 8.69, 37.87], [-1.12, 3.16, 36.64], [-2.24, 6.33, 36.6], [-0.0, 4.75, 36.4], [-2.24, 3.95, 35.12], [-4.49, 5.53, 35.12], [-2.24, 6.33, 33.68], [-0.01, 4.78, 33.69], [-3.38, 4.73, 33.61], [-2.35, 3.88, 32.25], [0.01, 2.55, 32.39], [-0.28, 4.92, 30.98], [-1.16, 3.2, 30.56], [-0.09, 7.49, 29.91], [2.02, 5.38, 29.48], [-2.25, 6.34, 29.98], [-3.35, 9.49, 54.15], [-3.32, 11.85, 54.67], [3.35, 7.13, 54.69], [-4.48, 12.67, 53.53], [-5.61, 11.09, 53.16], [-3.41, 11.91, 51.78], [3.38, 7.11, 51.8], [-2.24, 11.09, 50.53], [-5.61, 11.09, 50.52], [-3.37, 9.5, 50.3], [-3.37, 11.88, 49.03], [3.36, 7.12, 49.02], [-7.85, 7.92, 47.74], [-5.61, 6.33, 47.54], [-4.48, 12.67, 47.5], [-7.8, 5.51, 46.27], [-1.17, 10.31, 46.27], [-5.61, 6.33, 44.89], [-2.24, 11.09, 44.59], [-3.32, 11.84, 43.28], [-5.64, 3.99, 43.29], [-7.85, 7.91, 43.03], [-2.24, 11.09, 41.1], [-4.52, 10.33, 40.85], [2.28, 5.5, 40.86], [-5.61, 11.09, 39.54], [-4.49, 12.68, 39.25], [-6.77, 7.14, 37.88], [0.05, 2.34, 37.87], [-3.36, 9.5, 36.64], [-4.48, 12.67, 36.6], [-2.24, 11.09, 36.4], [-4.49, 10.3, 35.12], [2.24, 5.53, 35.12], [-4.48, 12.67, 33.68], [-2.26, 11.06, 33.68], [-5.59, 11.06, 33.64], [-4.5, 10.1, 32.39], [-2.13, 8.78, 32.25], [-2.51, 11.24, 30.93], [-3.33, 9.47, 30.56], [-6.51, 7.29, 29.48], [-4.41, 5.17, 29.9], [-4.49, 12.68, 29.93], [1.14, 6.32, 54.15], [1.16, 8.67, 54.67], [-1.13, 10.3, 54.69], [0.01, 9.49, 53.53], [-1.12, 7.92, 53.16], [1.08, 8.74, 51.78], [-1.1, 10.28, 51.8], [2.24, 7.92, 50.53], [-1.12, 7.92, 50.52], [1.12, 6.33, 50.3], [1.12, 8.71, 49.03], [-1.12, 10.29, 49.02], [-3.36, 4.74, 47.74], [-1.12, 3.16, 47.54], [0.0, 9.5, 47.5], [-3.31, 2.34, 46.27], [3.31, 7.14, 46.27], [-1.13, 3.16, 44.89], [2.24, 7.91, 44.59], [1.16, 8.67, 43.28], [-1.16, 0.82, 43.29], [-3.36, 4.74, 43.03], [2.24, 7.92, 41.1], [-0.04, 7.16, 40.85], [-2.2, 8.67, 40.86], [-1.12, 7.92, 39.54], [-0.0, 9.5, 39.25], [-2.29, 3.97, 37.88], [-4.43, 5.51, 37.87], [1.12, 6.33, 36.64], [-0.0, 9.5, 36.6], [2.24, 7.92, 36.4], [-0.0, 7.12, 35.12], [-2.24, 8.71, 35.12], [-0.0, 9.5, 33.89], [-2.22, 1.61, 33.68], [-1.1, 7.94, 33.61], [0.22, 7.07, 32.54], [2.18, 5.38, 32.29], [-1.98, 1.43, 30.92], [1.08, 6.4, 30.76], [-2.1, 3.86, 29.05], [0.24, 2.48, 29.65], [0.0, 9.5, 28.68]], "relaxed_positions_A": [[-4.48, 10.97, 6.84], [-4.48, 8.06, 6.84], [-2.24, 9.51, 6.75], [-2.24, 7.95, 8.99], [-2.24, 11.07, 8.99], [-4.48, 6.34, 8.96], [-4.48, 11.1, 11.26], [-4.48, 7.93, 11.26], [-2.24, 9.51, 11.26], [-2.24, 7.93, 13.5], [-6.73, 4.76, 13.5], [-4.48, 6.34, 13.5], [-4.48, 11.1, 15.74], [-4.48, 7.93, 15.74], [-2.24, 9.51, 15.74], [-2.24, 7.93, 17.99], [-2.24, 11.1, 17.99], [-4.48, 6.34, 17.99], [-4.48, 11.1, 20.23], [-4.48, 7.93, 20.23], [-2.24, 9.51, 20.23], [-2.28, 7.91, 22.46], [-2.27, 11.12, 22.48], [-4.5, 6.33, 22.44], [-4.63, 11.09, 24.71], [-4.58, 7.83, 24.77], [-2.31, 9.49, 24.7], [-2.5, 7.99, 27.01], [-6.76, 5.03, 26.49], [-4.4, 6.15, 26.91], [0.0, 4.63, 6.84], [0.0, 1.71, 6.84], [-6.73, 9.51, 6.75], [-6.73, 7.95, 8.99], [2.24, 4.73, 8.99], [0.0, 0.0, 8.96], [0.0, 4.76, 11.26], [0.0, 1.59, 11.26], [2.24, 3.17, 11.26], [-6.73, 7.93, 13.5], [2.24, 4.76, 13.5], [0.0, 0.0, 13.5], [0.0, 4.76, 15.74], [0.0, 1.59, 15.74], [2.24, 3.17, 15.74], [-6.73, 7.93, 17.99], [2.24, 4.76, 17.99], [0.0, 0.0, 17.99], [0.0, 4.76, 20.23], [0.0, 1.59, 20.23], [2.24, 3.17, 20.23], [-6.72, 7.93, 22.5], [2.23, 4.75, 22.5], [-4.49, 12.68, 22.45], [0.1, 4.85, 24.77], [0.14, 1.59, 24.71], [-6.73, 9.51, 24.99], [-6.62, 7.7, 27.49], [2.13, 4.98, 27.49], [-4.49, 12.68, 26.86], [-4.48, 4.63, 6.84], [0.0, 8.06, 6.84], [-2.24, 3.17, 6.75], [-2.24, 1.61, 8.99], [-2.24, 4.73, 8.99], [0.0, 6.34, 8.96], [-4.48, 4.76, 11.26], [0.0, 7.93, 11.26], [-2.24, 3.17, 11.26], [2.24, 7.93, 13.5], [-2.24, 4.76, 13.5], [0.0, 6.34, 13.5], [-4.48, 4.76, 15.74], [0.0, 7.93, 15.74], [-2.24, 3.17, 15.74], [2.24, 7.93, 17.99], [-2.24, 4.76, 17.99], [0.0, 6.34, 17.99], [-4.48, 4.76, 20.23], [0.0, 7.93, 20.23], [-2.24, 3.17, 20.23], [-2.22, 1.57, 22.48], [-2.2, 4.77, 22.46], [0.01, 6.35, 22.44], [-4.38, 4.73, 24.66], [-0.11, 7.95, 24.66], [-2.18, 3.19, 24.7], [2.28, 7.65, 26.49], [-1.99, 4.69, 27.01], [-0.09, 6.53, 26.91], [-5.59, 6.32, 54.19], [-5.56, 8.68, 54.71], [1.11, 3.96, 54.74], [-6.72, 9.5, 53.57], [-7.85, 7.92, 53.2], [-5.65, 8.74, 51.82], [1.14, 3.94, 51.84], [-4.48, 7.92, 50.58], [-7.85, 7.92, 50.56], [-5.61, 6.34, 50.35], [-5.61, 8.72, 49.07], [1.12, 3.95, 49.06], [-5.61, 11.09, 47.78], [-3.36, 9.51, 47.58], [-6.73, 9.51, 47.55], [-5.55, 8.69, 46.31], [-3.41, 7.15, 46.31], [-3.37, 9.51, 44.93], [-4.49, 7.92, 44.64], [-5.56, 8.67, 43.32], [-3.4, 7.17, 43.33], [-5.6, 11.09, 43.07], [-4.48, 7.92, 41.15], [-6.76, 7.17, 40.89], [0.04, 2.33, 40.9], [-7.85, 7.92, 39.59], [-6.73, 9.51, 39.29], [-4.53, 10.32, 37.92], [2.3, 5.52, 37.91], [-5.61, 6.34, 36.68], [-6.73, 9.51, 36.64], [-4.49, 7.92, 36.44], [-6.73, 7.13, 35.16], [-0.0, 2.37, 35.16], [-6.73, 9.51, 33.96], [-4.46, 7.89, 33.69], [1.12, 1.61, 33.66], [-6.64, 7.3, 32.34], [-4.69, 5.58, 32.56], [-4.19, 7.74, 31.01], [-5.56, 6.27, 30.75], [-4.71, 10.19, 29.69], [-2.37, 8.83, 29.09], [-6.73, 9.51, 30.76], [-1.1, 3.15, 54.19], [-1.08, 5.51, 54.71], [-3.37, 7.13, 54.74], [-2.23, 6.33, 53.57], [-3.36, 4.75, 53.2], [-1.16, 5.57, 51.82], [-3.34, 7.11, 51.84], [0.0, 4.75, 50.58], [-3.36, 4.75, 50.56], [-1.12, 3.16, 50.35], [-1.12, 5.54, 49.07], [-3.36, 7.13, 49.06], [-1.12, 7.92, 47.78], [1.12, 6.33, 47.58], [-2.24, 6.34, 47.55], [-1.07, 5.52, 46.31], [1.07, 3.97, 46.31], [1.12, 6.34, 44.93], [-0.0, 4.75, 44.64], [-1.08, 5.5, 43.32], [1.09, 3.99, 43.33], [-1.12, 7.92, 43.07], [0.0, 4.75, 41.15], [-2.28, 4.0, 40.89], [-4.44, 5.5, 40.9], [-3.36, 4.75, 39.59], [-2.24, 6.34, 39.29], [-0.05, 7.14, 37.92], [-2.19, 8.69, 37.91], [-1.12, 3.16, 36.68], [-2.24, 6.33, 36.64], [-0.0, 4.75, 36.44], [-2.24, 3.96, 35.16], [-4.49, 5.54, 35.16], [-2.24, 6.33, 33.75], [-0.03, 4.78, 33.69], [-3.39, 4.73, 33.63], [-2.34, 3.86, 32.32], [0.03, 2.57, 32.43], [-0.3, 4.93, 31.01], [-1.17, 3.2, 30.58], [-0.07, 7.5, 29.91], [2.01, 5.39, 29.48], [-2.24, 6.34, 29.84], [-3.35, 9.49, 54.19], [-3.32, 11.85, 54.71], [3.35, 7.13, 54.74], [-4.48, 12.67, 53.57], [-5.61, 11.09, 53.2], [-3.4, 11.91, 51.82], [3.39, 7.11, 51.84], [-2.24, 11.1, 50.58], [-5.61, 11.09, 50.56], [-3.36, 9.51, 50.35], [-3.37, 11.89, 49.07], [3.36, 7.13, 49.06], [-7.85, 7.92, 47.78], [-5.61, 6.33, 47.58], [-4.48, 12.68, 47.55], [-7.8, 5.52, 46.31], [-1.17, 10.32, 46.31], [-5.61, 6.34, 44.93], [-2.24, 11.09, 44.64], [-3.32, 11.84, 43.32], [-5.64, 3.99, 43.33], [-7.85, 7.92, 43.07], [-2.24, 11.09, 41.15], [-4.52, 10.34, 40.89], [2.28, 5.5, 40.9], [-5.61, 11.09, 39.59], [-4.49, 12.68, 39.29], [-6.77, 7.14, 37.92], [0.05, 2.35, 37.91], [-3.36, 9.51, 36.68], [-4.48, 12.68, 36.64], [-2.24, 11.09, 36.44], [-4.49, 10.3, 35.16], [2.24, 5.54, 35.16], [-4.48, 12.68, 33.72], [-2.27, 11.06, 33.68], [-5.6, 11.06, 33.66], [-4.51, 10.1, 32.44], [-2.15, 8.81, 32.32], [-2.51, 11.24, 30.99], [-3.31, 9.47, 30.58], [-6.49, 7.29, 29.48], [-4.42, 5.17, 29.91], [-4.49, 12.68, 29.89], [1.14, 6.32, 54.19], [1.16, 8.68, 54.71], [-1.13, 10.3, 54.74], [0.01, 9.5, 53.57], [-1.12, 7.92, 53.2], [1.08, 8.74, 51.82], [-1.1, 10.28, 51.84], [2.24, 7.92, 50.58], [-1.12, 7.92, 50.56], [1.12, 6.34, 50.35], [1.12, 8.72, 49.07], [-1.12, 10.3, 49.06], [-3.36, 4.75, 47.78], [-1.12, 3.16, 47.58], [0.0, 9.51, 47.55], [-3.31, 2.35, 46.31], [3.31, 7.15, 46.31], [-1.13, 3.17, 44.93], [2.24, 7.92, 44.64], [1.16, 8.67, 43.32], [-1.16, 0.82, 43.33], [-3.36, 4.75, 43.07], [2.25, 7.92, 41.15], [-0.04, 7.17, 40.89], [-2.2, 8.68, 40.9], [-1.12, 7.92, 39.59], [-0.0, 9.51, 39.29], [-2.29, 3.97, 37.92], [-4.43, 5.52, 37.91], [1.12, 6.34, 36.68], [0.0, 9.51, 36.64], [2.24, 7.92, 36.44], [-0.0, 7.13, 35.16], [-2.24, 8.71, 35.16], [0.0, 9.51, 33.96], [-2.21, 1.61, 33.68], [-1.1, 7.94, 33.63], [0.21, 7.09, 32.56], [2.16, 5.36, 32.33], [-1.98, 1.43, 30.99], [1.08, 6.4, 30.75], [-2.12, 3.84, 29.09], [0.22, 2.48, 29.69], [-0.0, 9.51, 28.63]], "largest_force_eV_per_A": 0.032}, "notes_on_the_results": {"warnings": ["In the slab of Sr₂Ta₂O₇, the elements' potentials have shifted from the bulk's by amounts that differ by 0.27 eV, and their mean places its edges.", "In r²SCAN's narrower gaps the two crystals' bands overlap, so charge that passes between them may make the offsets too small.", "The joined cell has rearranged, moving an atom of Sr in Sr₂Ta₂O₇ by 1.6 Å, and another search could end elsewhere."]}, "run_times": ["structure search with the learned potential PET-MAD and D3 (266 atoms): 761 s on 16 vCPUs (AMD EPYC).", "r²SCAN+rVV10 potentials and edges of a bulk crystal in our DFT code, 2 runs (3 to 22 atoms): 4 to 7 s each on 16 vCPUs (AMD EPYC).", "HSE06 band edges of a bulk crystal in our DFT code (3 atoms): 9 s on 16 vCPUs (AMD EPYC).", "HSE06 band edges of a bulk crystal in our DFT code (22 atoms): 16 s on 60 vCPUs (Intel Xeon).", "r²SCAN+rVV10 relaxation of a slab in our DFT code, 3 runs (90 to 266 atoms): 44 to 1,258 s each on 16 vCPUs (AMD EPYC, Intel Xeon).", "r²SCAN+rVV10 single point of a slab in our DFT code, 3 runs (90 to 266 atoms): 49 to 1,559 s each on 16 vCPUs (AMD EPYC, Intel Xeon)."]}